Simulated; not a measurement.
{"property": "local vibrational modes of a defect", "host": "wurtzite BeO", "formula": "BeO", "defect": "B on a site of Be paired with an interstitial H", "symbol": "B_Be–H_i", "charge": "-2", "space_group_of_the_host": "P6_3mc", "series": ["Local modes of an interstitial H paired with another defect, in wurtzite BeO", "Local modes of B_Be–H_i in wurtzite BeO, by charge", "Local modes of B_Be–H_i(-2) across hosts"], "method": "Every value is calculated by DFT, and not measured, in the plane-wave PAW program VASP 6.6.1, and is in the meta-GGA r²SCAN unless it's under another method's name. The cell has 104 sites, on the lattice of r²SCAN in our DFT code, with one mean-value k-point, a cutoff of 500 eV and the PAW files B_GW, Be, H_GW and O_GW_new. Its charge has a uniform background, and its forces no correction for that. Each run began with a rough one in PBEsol, from neutral atoms, whose mismatch in charge can set off a BRMIX warning there. The form and spin that it starts from were the lowest at this charge in HSE06, in a search of many sites, shapes and spins in our DFT code, on an earlier build, in which this charge is stable for some Fermi levels. That leaves out states whose carrier spreads into the host's bands. Such a search misses a lower form in about 4% of cases. r²SCAN relaxed that start, and moved each light atom (H#2 and B#1) by ±0.02 Å along three axes. The other force constants began as the perfect supercell's in r²SCAN, with guessed springs for new bonds. Those that a local mode needs were then calculated, by further moves along it, until at least 95% of it lay along calculated moves. That analysis is by our own code. To compare methods, the screened hybrid HSE06 and the GGAs PBEsol and RPBE were each set to relax the defect in that cell, and to move it there along the highest of those modes, up to three (only the highest of a degenerate set), allowing for a small change in their shape. All keep that one lattice. Each method's own would change its values. A stretch's anharmonic levels solve Schrödinger's equation on r²SCAN's curve along that mode alone. That leaves out its coupling to bends, rotation and the neighbours' own motion, which matters most for H between two atoms or in a strong hydrogen bond. There is no dispersion term, spin–orbit coupling, temperature or zero-point expansion of the lattice.", "lab_check": "For modes of H, r²SCAN passed a check against 43 measured lines, mostly stretches, in Si, Ge, III–V and II–VI compounds and oxides. Taking the anharmonic fundamental where one is given, it was 3.3% off on average and 12% at worst, and its changes between defects in one host were 15% off, with the right sign in all 61 that were over 3%. Ten of those stretches have only a harmonic value, which was 5% too high on average. With the same anharmonic shifts, HSE06 was about 4% off (mostly too high), PBEsol 6% (mostly too low) and RPBE 3%. For modes of heavier atoms, r²SCAN passed a check against 45 measured lines in semiconductors, with none in an oxide. It found no mode for one. Its harmonic values of the rest were 2.0% off on average and 9% at worst, and its changes between defects in one host were 8% off, with the right sign in 269 of the 270 that were over 3%. HSE06 was about 2% off, and PBEsol and RPBE 3 to 4% too low. Over both H and heavier atoms, 45 isotope shifts were 4.6% off. Most of the measured lines were read in abstracts, reviews and tables, and no mode in a gap of the host's bands was among them.", "known_error": "In 95 defects in oxides, nitrides and other crystals with wide gaps, a cell of about twice this size changed local modes by 0.5% on average and 2.6% at most, but for one that relaxed otherwise. A 2×2×2 k-mesh changed those of about 120 defects by 0.2% on average and 3% at most. Harder PAW files at 950 eV changed 115 defects' modes by 0.5% on average and 7% at most. Moving every atom changed three defects' by at most 0.2%. A mode near a band's edge can count as local in one cell and not in another, and one can be missed if it's weakly localised, above all in a gap, or if it lies mostly on a displaced neighbour. Under 1,000 cm⁻¹ HSE06's values, which come from its forces, are now and then rough. ", "definitions": "A local mode here lies outside the perfect crystal's phonon bands (over 1% above their top, or in a gap and 2.5% clear of them), and has at least 30% of its kinetic energy on the light atoms and their neighbours. The defect's other atoms may have modes of their own, which are given apart, and only where they were calculated and lie over 2% above the bands. The point group is that of the atoms within about 3 Å of the defect, to 0.05 Å. Modes that it makes degenerate are given as one, at their mean, since the cell's shape and its k-points can split them, and can lower the point group too. Wavenumbers are harmonic unless they're called anharmonic, and are for each element's commonest isotope. Whether a mode shows in infrared absorption or Raman scattering isn't calculated. A light atom's force constants and own wavenumbers are with every other atom held, along its three principal axes, and aren't lines of a spectrum. Its quartiles are those of the wavenumbers among which its kinetic energy along that axis is shared once all atoms move. Inside the host's bands these are rough, since they rest mostly on the perfect crystal's force constants, and are no sharp lines. A small v is a vacancy.", "structure_in_r²SCAN": {"shape": "One B lies 0.65 Å from a 4-fold site of Be, with 1 H at 1.14 Å, 2 O at 1.57 to 1.58 Å and 2 Be at 1.84 to 1.96 Å. One H lies between the sites, with 1 B at 1.14 Å, 4 O at 1.85 to 2.22 Å and 1 Be at 2.22 Å. Those two atoms are 1.14 Å apart. Of the host's other atoms, these have drawn together: Be–Be from 2.69 to 2.12 Å. Of the host's other atoms, these have drawn apart: O–Be from 1.64 to 2.36 Å.", "point_group": "C1", "atoms_Å": {"B#1": "0.000 0.000 0.000", "H#2": "-0.389 0.956 -0.473", "O#3": "-0.465 0.223 1.484", "O#4": "-0.547 -1.223 -0.838", "Be#5": "1.807 0.227 -0.254", "Be#6": "0.926 -1.707 -0.249", "O#7": "1.474 1.458 -1.157"}, "largest_force_left_eV/Å": 0.009}, "electrons_in_r²SCAN": {"net_spin_μB": 0, "least_gap_within_one_spin_at_the_k_point_eV": 4.92, "energies_of_other_net_spins_above_it_unrelaxed_eV": {"2 μB": 4.66}}, "top_of_the_host's_phonon_bands_in_r²SCAN": "1090 cm⁻¹, from the force constants of a perfect cell of 224 sites. Those lack the long-range field of the longest longitudinal optical waves, which may lie higher, or in a gap. Without that field a gap among the optical bands can also close, and a mode in it then isn't listed.", "local_modes": [{"r²SCAN_wavenumber_cm⁻¹": 3018, "degeneracy": 1, "lies": "177% above the host's phonon bands", "motion": "It mainly stretches B#1–H#2.", "shares_of_its_kinetic_energy": {"H#2": 0.92, "B#1": 0.07}, "moves_for_a_longest_of_1": {"B#1": "0.03 -0.07 0.04", "H#2": "-0.37 0.81 -0.45"}, "changes_of_bonds_with_those_moves": {"B#1–H#2": 1.08}, "direction_of_H#2's_move": "63° from the c axis", "isotopes_in_r²SCAN": [{"change": "D in place of H at H#2", "wavenumber_cm⁻¹": 2217, "shift_cm⁻¹": -800.1, "ratio_of_H's_to_D's": 1.361}, {"change": "¹⁰B in place of ¹¹B at B#1", "wavenumber_cm⁻¹": 3029, "shift_cm⁻¹": 11.2}], "anharmonic_in_r²SCAN": {"fundamental_cm⁻¹": 2944, "change_from_the_harmonic_%": -2.4, "first_overtone_cm⁻¹": 5814, "fundamental_with_D_cm⁻¹": 2178, "ratio_of_H's_to_D's": 1.352, "change_in_B#1–H#2_in_Å_and_energy_in_eV": ["-0.279 2.006", "-0.140 0.383", "0.000 0.000", "0.140 0.245", "0.279 0.804", "0.419 1.510"]}, "by_method_cm⁻¹": {"r²SCAN": 3018, "HSE06": 3003, "PBEsol": 2848, "RPBE": 2939, "r²SCAN on a shifted 2×2×2 k-mesh": 3025}, "methods'_range_as_%_of_their_mean": 5.8}, {"r²SCAN_wavenumber_cm⁻¹": 1316, "degeneracy": 1, "lies": "21% above the host's phonon bands", "motion": "H#2 moves across its bond to B#1: a bend, or wag.", "shares_of_its_kinetic_energy": {"H#2": 0.91, "O#3": 0.04}, "moves_for_a_longest_of_1": {"H#2": "0.84 0.13 -0.53", "O#3": "0.01 -0.03 0.04"}, "direction_of_H#2's_move": "58° from the c axis", "isotopes_in_r²SCAN": [{"change": "D in place of H at H#2", "no_value": "It then mixes with other modes, or no longer counts as local."}, {"change": "¹⁸O in place of ¹⁶O at O#3", "wavenumber_cm⁻¹": 1314, "shift_cm⁻¹": -2.6}], "by_method_cm⁻¹": {"r²SCAN": 1316, "HSE06": 1309, "PBEsol": 1264, "RPBE": 1303, "r²SCAN on a shifted 2×2×2 k-mesh": 1320}, "methods'_range_as_%_of_their_mean": 4.1}, {"r²SCAN_wavenumber_cm⁻¹": 1161, "degeneracy": 1, "lies": "7% above the host's phonon bands", "motion": "H#2 moves across its bond to B#1: a bend, or wag.", "shares_of_its_kinetic_energy": {"H#2": 0.8, "B#1": 0.04, "O#3": 0.04, "O#4": 0.03}, "moves_for_a_longest_of_1": {"B#1": "0.00 0.05 0.04", "H#2": "-0.41 -0.56 -0.72", "O#3": "0.00 -0.04 0.03"}, "direction_of_H#2's_move": "44° from the c axis", "isotopes_in_r²SCAN": [{"change": "D in place of H at H#2", "no_value": "It then mixes with other modes, or no longer counts as local."}, {"change": "¹⁰B in place of ¹¹B at B#1", "wavenumber_cm⁻¹": 1164, "shift_cm⁻¹": 2.3}], "by_method_cm⁻¹": {"r²SCAN": 1161, "HSE06": 1161, "PBEsol": 1100, "RPBE": 1122, "r²SCAN on a shifted 2×2×2 k-mesh": 1163}, "methods'_range_as_%_of_their_mean": 5.4}], "light_atoms_in_r²SCAN": [{"atom": "H#2", "neighbours_Å": {"B#1": 1.135}, "principal_axes": [{"axis": "-0.37 0.81 -0.46", "force_constant_eV/Å²": 31.3, "own_wavenumber_cm⁻¹": 2908, "quartiles_cm⁻¹": [3020, 3020, 3020]}, {"axis": "0.88 0.14 -0.46", "force_constant_eV/Å²": 6.0, "own_wavenumber_cm⁻¹": 1272, "quartiles_cm⁻¹": [1320, 1320, 1320]}, {"axis": "0.31 0.57 0.76", "force_constant_eV/Å²": 4.38, "own_wavenumber_cm⁻¹": 1087, "quartiles_cm⁻¹": [1160, 1160, 1160]}], "harmonic_zero_point_energy_saved_by_D_meV": 93}, {"atom": "B#1", "neighbours_Å": {"H#2": 1.135, "O#3": 1.571, "O#4": 1.58, "Be#5": 1.839, "Be#6": 1.958}, "principal_axes": [{"axis": "-0.46 0.80 -0.39", "force_constant_eV/Å²": 46.1, "own_wavenumber_cm⁻¹": 1067, "quartiles_cm⁻¹": [600, 780, 790]}, {"axis": "0.88 0.36 -0.30", "force_constant_eV/Å²": 28.1, "own_wavenumber_cm⁻¹": 833, "quartiles_cm⁻¹": [560, 880, 990]}, {"axis": "0.10 0.49 0.87", "force_constant_eV/Å²": 15.0, "own_wavenumber_cm⁻¹": 609, "quartiles_cm⁻¹": [380, 540, 740]}]}], "bonds_by_method_Å": {"B#1–H#2": {"r²SCAN": 1.135, "HSE06": 1.14, "PBEsol": 1.159, "RPBE": 1.145, "r²SCAN on a shifted 2×2×2 k-mesh": 1.135}}, "host_crystal": {"primitive_cell_Å": ["2.6907 0.0000 0.0000", "-1.3454 2.3303 0.0000", "0.0000 0.0000 4.3706"], "supercell_matrices": {"104 sites": [[-1, -4, 0], [-3, 1, 0], [-1, -2, -2]]}}, "run_times": ["r²SCAN relaxation, force constants and local modes, in VASP, in the small cell (105 atoms): 2,002 s on 16 vCPUs (AMD EPYC).", "HSE06 relaxation and displacements, in VASP, in the small cell (105 atoms): 1,585 s on 16 vCPUs (Intel Xeon).", "PBEsol relaxation and displacements, in VASP, in the small cell (105 atoms): 433 s on 16 vCPUs (AMD EPYC).", "RPBE relaxation and displacements, in VASP, in the small cell (105 atoms): 274 s on 16 vCPUs (AMD EPYC).", "r²SCAN relaxation and displacements, in VASP, in the small cell, on a 2×2×2 k-mesh (105 atoms): 1,304 s on 16 vCPUs (AMD EPYC).", "r²SCAN single point at another spin, in VASP, in the small cell (105 atoms): 111 s on 16 vCPUs (AMD EPYC)."]}